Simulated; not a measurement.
{"series": "Competing phases: perovskite CaTiO₃ with n times 1 Na for Ca and 1 Nb for Ti, with its cations in a quasi-random order, stress-free", "what_changes": "the share", "about": "These values are gathered from the members' own records, and the series may have further members that aren't given here. A pair of members is compared in the methods that have both. The methods disagree on it if two put it in opposite orders, each by more than any stated margin, and it's otherwise too close to tell if one is within that margin. Signs are counted likewise. A percentage is null where the mean size is within the margin. Agreement between methods doesn't show that they're right.", "quantities": [{"quantity": "its energy over the compounds into which it could split, in meV per formula unit", "methods_and_checks": ["DFT in VASP at 0 K, in small ordered cells, from structures that the learned potential PET-MAD proposed. Each functional has its own relaxations, but for HSE06, which is on the r²SCAN+rVV10 structures. For such cells it has no check against measurements. A doped cell is one arrangement in one shape of cell, either of which can decide the sign of a change."], "members": [{"member": "n = 1 in 8 formula units, Ca₇NaTi₇NbO₂₄", "r²SCAN+rVV10": 24.1, "PBEsol": 21.6, "LDA": 22.8, "HSE06": 20.8}, {"member": "n = 2 in 8 formula units, Ca₆Na₂Ti₆Nb₂O₂₄", "note": "As the cell repeats, its added Na and Nb atoms form endless rows of sites under 4 Å apart. ", "r²SCAN+rVV10": 33.3, "PBEsol": 29.9, "LDA": 31.2, "HSE06": 30.0}, {"member": "n = 4 in 8 formula units, Ca₄Na₄Ti₄Nb₄O₂₄", "note": "As the cell repeats, its added Na and Nb atoms form an endless network of sites under 4 Å apart. ", "r²SCAN+rVV10": 50.4, "PBEsol": 46.7, "LDA": 44.7, "HSE06": 51.6}], "agreement": {"margin": 1.5, "all methods": {"on_each_member's_sign": {"agree": 3, "disagree": 0}, "on_each_pair's_order": {"agree": 3, "disagree": 0}}, "PBEsol against r²SCAN+rVV10": {"on_each_member's_sign": {"agree": 3, "disagree": 0}, "on_each_pair's_order": {"agree": 3, "disagree": 0}, "mean_difference": -3.2, "mean_absolute_difference_as_percent_of_the_mean_size": 8.9, "mean_absolute_difference_in_changes_between_members_as_percent_of_their_mean_size": 4.6}, "LDA against r²SCAN+rVV10": {"on_each_member's_sign": {"agree": 3, "disagree": 0}, "on_each_pair's_order": {"agree": 3, "disagree": 0}, "mean_difference": -3.03, "mean_absolute_difference_as_percent_of_the_mean_size": 8.4, "mean_absolute_difference_in_changes_between_members_as_percent_of_their_mean_size": 16.7}, "HSE06 against r²SCAN+rVV10": {"on_each_member's_sign": {"agree": 3, "disagree": 0}, "on_each_pair's_order": {"agree": 3, "disagree": 0}, "mean_difference": -1.8, "mean_absolute_difference_as_percent_of_the_mean_size": 7.2, "mean_absolute_difference_in_changes_between_members_as_percent_of_their_mean_size": 17.1}}}]}